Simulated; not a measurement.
{"formula": "Rb2Pb2Ti2O7", "space_group": "P-3m1", "property": "Bader charges", "method": {"name": "r²SCAN, with Bader's analysis of the density", "program": "our DFT code", "known_error": "In our tests on over 100 crystals, our DFT code's and VASP's mean charges of an element differed by 0.01 e in the median, and by about 0.3 e at most, in perchlorates, where our DFT code's match a calculation with all the electrons."}, "notes": ["A Bader charge is not an oxidation state: in a salt it's usually smaller, and in an alloy it also counts how the atoms share the space.", "Our own script averages the atoms' charges, and gives any maximum of the density on a bond between two like atoms of a non-metal or metalloid to those atoms.", "The values leave out spin–orbit coupling.", "The remaining notes are on the crystal's structure and ground state.", "In a wide-gap oxide of Ti, V, Nb, Ta, Mo or W, the gap in r²SCAN is typically 0 to 15% below the measured edge of absorption, by our tests.", "With spin–orbit coupling a gap in r²SCAN is usually too narrow, so it needn't be nearer the real one than the gap without."], "values": {"mean_charges_e": {"Rb": 0.87, "Pb": 1.24, "Ti": 2.22, "O": -1.24}, "mean_basin_volumes_Å3": {"Rb": 26.0, "Pb": 30.6, "Ti": 8.6, "O": 18.2}}, "structure": {"cell": {"a": 6.017, "c": 8.226}, "sites": [["Rb", "2d", "1/3", "2/3", 0.413], ["Pb", "2d", "1/3", "2/3", 0.8672], ["Ti", "2c", 0, 0, 0.2243], ["O", "1a", 0, 0, 0], ["O", "6i", 0.1648, 0.8352, 0.7072]], "relaxed_in": "r²SCAN", "starting_structure": "a guess, made by putting other elements into another crystal's structure, and relaxing or resizing it with learned potentials"}, "ground_state": {"method": "r²SCAN", "program": "our DFT code", "energy_above_hull_meV_per_atom": 0, "magnetic_order": "none"}, "run_times": {"this_property": ["Our DFT code, r²SCAN single point with Bader charges (13 atoms, 144 k-points): 25 s on 4 vCPUs (Intel Xeon)."]}}